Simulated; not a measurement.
{"formula": "TlLaSiSe4", "space_group": "P2_1", "property": "band gap", "method": {"name": "HSE06, without phonons or spin–orbit coupling, but for the values that name the coupling", "program": "dft", "known_error": "In our tests on 56 compounds of Tl, Pb or Bi, HSE06 without spin–orbit coupling missed the measured gap by 0.5 eV on average, and was usually too wide."}, "notes": ["The change that spin–orbit coupling makes to the gap is from HSE06 made self-consistent with it.", "In our tests on 16 gaps under 4 eV, HSE06 with the coupling was 0.2 eV narrower than measured on average, and it can be 1 eV narrower in an ionic crystal.", "Coordinates of k are in the reciprocal axes of the conventional cell."], "values": {"band_gap_eV": 2.77, "gap_type": "indirect", "valence_top_at": "zone-boundary point k = (0, 0, 0.5)", "conduction_bottom_at": "zone-boundary point k = (0.5, 0, −0.5)", "least_direct_gap_eV": 2.82, "least_direct_gap_at": "zone-boundary point k = (0.5, 0, −0.5)", "band_gap_with_spin_orbit_eV": 2.6, "least_direct_gap_with_spin_orbit_eV": 2.71}, "structure": {"cell": {"a": 6.806, "b": 6.936, "c": 8.85, "beta": 108.07}, "sites": [["Tl", "2a", 0.2375, 0, 0.4323], ["La", "2a", 0.2657, 1.0009, 0.9453], ["Si", "2a", 0.2891, 0.4754, 0.1917], ["Se", "2a", 0.0949, 0.4728, 0.3554], ["Se", "2a", 0.1007, 0.4438, 0.9297], ["Se", "2a", 0.4759, 0.7315, 0.7591], ["Se", "2a", 0.4908, 0.7431, 0.2294]], "relaxed_in": "r²SCAN+rVV10", "starting_structure": "a guess, made by putting other elements into another crystal's structure, and relaxing or resizing it with learned potentials"}, "ground_state": {"method": "r²SCAN+rVV10", "program": "dft", "energy_above_hull_meV_per_atom": 0, "band_gap_eV": 2.34, "band_gap_with_spin_orbit_eV": 2.19, "magnetic_order": "none"}, "run_times": {"this_property": ["HSE06 single point with band energies, 2 runs (14 atoms): 30 s (12 k-points, bands at 4 k-points) and 56 s (24 k-points, bands at 6 k-points) on 16 vCPUs (Intel Xeon).", "HSE06+SOC single point with band energies (14 atoms, 12 k-points, bands at 4 k-points): 61 s on 32 vCPUs (AMD EPYC).", "Together these used 55 vCPU-minutes."]}}